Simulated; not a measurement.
{"series": "Adsorption of the C2 hydrocarbons on amorphous Al₂O₃ with 7.2 OH per nm²", "what_changes": "the order of the C–C bond", "about": "These values are gathered from the members' own records, and the series may have further members that aren't given here. A pair of members is compared in the methods that have both. The methods disagree on it if two put it in opposite orders, each by more than any stated margin, and it's otherwise too close to tell if one is within that margin. Signs are counted likewise. A percentage is null where the mean size is within the margin. Agreement between methods doesn't show that they're right.", "quantities": [{"quantity": "adsorption energy, in eV", "methods_and_checks": ["Plane-wave PAW DFT, with one adsorbate in a periodic slab's cell. A learned potential proposed the poses, r²SCAN+rVV10 relaxed the best, and the other functionals took its lowest structure, which they relaxed again on metals and left as it was elsewhere, so another form may be lower in them. Each value is for the lowest structure found in which the adsorbate stays whole, counted from the clean slab and the free adsorbate, and is negative for binding. A member that reacted in every start, or in effect in its lowest structure, is missing. Reactions weren't searched for and no barrier was calculated, so a member with no remark on a lower product may be only metastable too. Members can also differ in their cell, as each one's coverage shows, and unlike surfaces in their slab's thickness and in how fully they're ended."], "members": [{"member": "C2H6", "note": "0.9 per nm²; no bond to the surface; counted from a metastable form of the clean slab; its class is unchecked against measurements", "r²SCAN+rVV10": -0.33, "rev-vdW-DF2": -0.28, "RPBE-D3": -0.34, "HSE06-D3": -0.35, "ωB97M-V": -0.35}, {"member": "C2H4", "note": "0.9 per nm²; no bond to the surface; counted from a metastable form of the clean slab; its class is unchecked against measurements", "r²SCAN+rVV10": -0.46, "rev-vdW-DF2": -0.38, "RPBE-D3": -0.44, "HSE06-D3": -0.47, "ωB97M-V": -0.49}, {"member": "C2H2", "note": "0.9 per nm²; no bond to the surface; counted from a metastable form of the clean slab; the search also met a lower product of a reaction, at -0.80 eV in r²SCAN+rVV10; its class is unchecked against measurements", "r²SCAN+rVV10": -0.47, "rev-vdW-DF2": -0.4, "RPBE-D3": -0.41, "HSE06-D3": -0.48, "ωB97M-V": -0.49}], "agreement": {"margin": 0.05, "all methods": {"on_each_member's_sign": {"agree": 3, "disagree": 0}, "on_each_pair's_order": {"agree": 2, "disagree": 0, "too_close_to_tell": 1}}, "rev-vdW-DF2 against r²SCAN+rVV10": {"on_each_member's_sign": {"agree": 3, "disagree": 0}, "on_each_pair's_order": {"agree": 2, "disagree": 0, "too_close_to_tell": 1}, "mean_difference": 0.0667, "mean_absolute_difference_as_percent_of_the_mean_size": 15.9, "mean_absolute_difference_in_changes_between_members_as_percent_of_their_mean_size": 21.4}, "RPBE-D3 against r²SCAN+rVV10": {"on_each_member's_sign": {"agree": 3, "disagree": 0}, "on_each_pair's_order": {"agree": 2, "disagree": 0, "too_close_to_tell": 1}, "mean_difference": 0.0233, "mean_absolute_difference_as_percent_of_the_mean_size": 7.1, "mean_absolute_difference_in_changes_between_members_as_percent_of_their_mean_size": 50.0}, "HSE06-D3 against r²SCAN+rVV10": {"on_each_member's_sign": {"agree": 3, "disagree": 0}, "on_each_pair's_order": {"agree": 2, "disagree": 0, "too_close_to_tell": 1}, "mean_difference": -0.0133, "mean_absolute_difference_as_percent_of_the_mean_size": 3.2, "mean_absolute_difference_in_changes_between_members_as_percent_of_their_mean_size": 7.1}, "ωB97M-V against r²SCAN+rVV10": {"on_each_member's_sign": {"agree": 3, "disagree": 0}, "on_each_pair's_order": {"agree": 2, "disagree": 0, "too_close_to_tell": 1}, "mean_difference": -0.0233, "mean_absolute_difference_as_percent_of_the_mean_size": 5.6, "mean_absolute_difference_in_changes_between_members_as_percent_of_their_mean_size": 7.1}}}]}